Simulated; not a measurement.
{"formula": "VWP4", "space_group": "Cm", "property": "surface energy and work function", "of": {"face": "(0 0 1)", "terminations": ["half a plane of P, with W at 1.76 Å beneath it as cut", "half a plane of P, with P at 0.36 Å and V at 2.03 Å beneath it as cut"]}, "method": {"name": "r²SCAN on a slab", "program": "dft"}, "notes": ["The cut leaves half of one plane on each side, and a face that ends in a whole plane can have very different values.", "The cut breaks 14.9 W–P (2.48 to 2.49 Å), 11.2 P–P (2.21 to 2.62 Å) and 3.7 V–P (2.42 Å) bonds per nm², for the two new faces together.", "The slab's two sides differ, so its energy and stress are their means, and any pair of numbers is in the order of the terminations.", "The slab is bare and stoichiometric. A learned potential (PET-OMat) chose its cut and starting positions, from which r²SCAN relaxed it, with its middle held.", "The values leave out spin–orbit coupling."], "caution": "Some of these results are doubtful; see the notes after them.", "structure": {"cell": {"a": 8.482, "b": 3.166, "c": 7.292, "beta": 119.2}, "sites": [["V", "2a", 0, 0, 0], ["W", "2a", 0.3172, 0, 0.4045], ["P", "2a", 0.0211, 0, 0.6812], ["P", "2a", 0.302, 0, 0.7369], ["P", "2a", 0.5572, 0, 0.2954], ["P", "2a", 0.7567, 0, 0.101]], "relaxed_in": "r²SCAN", "starting_structure": "a guess, made by putting other elements into another crystal's structure, and relaxing or resizing it with learned potentials", "slab": {"atoms": 24, "thickness_A": 12.7, "surface_cell": {"a": 3.17, "b": 8.48, "gamma": 90.0}}}, "values": {"mean_surface_energy_J_per_m2": null, "work_function_eV": null}, "ground_state": {"method": "r²SCAN", "program": "dft", "energy_above_hull_meV_per_atom": 10, "magnetic_order": "ferromagnetic"}, "notes_on_the_results": {"notes": ["The slab, or the cell that it's set against, may not have kept the crystal's state of spins and orbitals. So its figures are unreliable, and none is given as a value.", "The remaining notes are on the crystal's structure and ground state.", "DFT often gives a metal weak moments that the real one lacks, so this one's may not be real."], "on_the_method": {"known_error": "None applies, since it gives no value."}}, "run_times": {"this_property": ["The learned potential PET-OMat, first guess at the structure, which DFT may not use (6 atoms): 13 s on 4 vCPUs (Intel Xeon).", "The learned potential PET-OMat, screening and relaxations of candidate slabs, 3 runs (at most 96 atoms): from 34 s (1 face) to 2.0 min (13 faces) on 16 vCPUs, summing to 3.2 min.", "r²SCAN relaxation in a fixed cell, 6 runs (spin-polarised, cell with vacuum): from 51 s (18 atoms, 72 k-points, 7 steps) to 98 s (24 atoms, 60 k-points, 6 steps) on 16 vCPUs, summing to 7.2 min.", "r²SCAN single point, 9 runs (spin-polarised): from 23 s (12 atoms, 324 k-points, cell with vacuum) to 2.1 min (6 atoms, 3,564 k-points) on 16 vCPUs, summing to 9.6 min.", "Together these used 5.4 vCPU-hours.", "These runs were for 5 cuts of its faces together."]}}